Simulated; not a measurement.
{"formula": "Hf3PdPt12", "space_group": "P4/mmm", "property": "plasma frequency and Fermi velocity", "method": {"name": "r²SCAN", "program": "The DFT code and BoltzTraP2 26.3.1", "known_error": "In our tests on 28 metals, its plasma frequencies missed the measured ones by 13% in the median and were mostly too high, most of all in the magnets Fe and FeSn, at 1.7 and 2.6 times the measured."}, "notes": ["BoltzTraP2 interpolated the bands from 1309 irreducible k-points. The sums over the Fermi surface are at 300 K, without spin–orbit coupling. The plasma frequency is Drude's, unscreened. All electrons are taken to have one mean free path λ, which isn't calculated. Correlations that make electrons heavier are left out."], "values": {"plasma_frequency_eV": 3.56, "rms_fermi_velocity_1e5_m_per_s": 3.47, "resistivity_times_mean_free_path_1e-16_ohm_m2": 15.9, "lowest_plasma_frequency_eV": 2.06, "highest_plasma_frequency_eV": 4.1, "resistivity_times_mean_free_path_along_best_axis_1e-16_ohm_m2": 12.3, "resistivity_times_mean_free_path_along_worst_axis_1e-16_ohm_m2": 37.7}, "structure": {"cell": {"a": 3.984, "c": 15.996}, "sites": [["Hf", "1a", 0, 0, 0], ["Hf", "2g", 0, 0, 0.2554], ["Pd", "1b", 0, 0, 0.5], ["Pt", "1c", 0.5, 0.5, 0], ["Pt", "1d", 0.5, 0.5, 0.5], ["Pt", "2h", 0.5, 0.5, 0.2495], ["Pt", "4i", 0, 0.5, 0.1251], ["Pt", "4i", 0, 0.5, 0.3744]], "relaxed_in": "r²SCAN", "starting_structure": "a guess, made by putting other elements into another crystal's structure, and relaxing or resizing it with learned potentials"}, "ground_state": {"method": "r²SCAN", "program": "dft", "energy_above_hull_meV_per_atom": 3, "magnetic_order": "none"}, "notes_on_the_results": {"notes": ["The plasma frequency is 4.10 eV in the ab plane and 2.06 along c, with a root mean square of 3.56. On their own k-mesh, these sums have 0.64 states per eV and atom at the Fermi level.", "The resistivity times λ is 12.3 × 10⁻¹⁶ Ω m² in the ab plane and 37.7 along c, with a harmonic mean of 15.9."]}, "run_times": {"this_property": ["r²SCAN single point with band energies, 10 runs (16 atoms, 196 k-points): from 12 s (bands at 40 k-points) to 99 s (bands at 654 k-points) on 16 vCPUs (Intel Xeon), summing to 9.8 min.", "BoltzTraP2, band interpolation and Boltzmann transport, 5 runs (16 atoms, 10 bands): from 4 s (40 irreducible k-points) to 12 s (1,309 irreducible k-points) on 4 vCPUs (AMD EPYC), summing to 32 s.", "Together these used 2.7 vCPU-hours."]}}